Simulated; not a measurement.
{"formula": "Ba2LaNbO6", "space_group": "I4/m", "property": "lattice thermal conductivity", "of": {"temperature_K": 300}, "method": {"name": "harmonic phonons by finite displacements in r²SCAN", "program": "Our DFT code for the forces and phonopy 4.13 for the interpolation, with our own scripts for the force constants and sums", "known_error": "In our tests of r²SCAN, 11 of 136 crystals with a measured structure had an imaginary mode, and in 7 crystals whose lowest mode was at 20i to 73i cm⁻¹, VASP's lay within 9 cm⁻¹ of it."}, "notes": ["The remaining notes are on the crystal's structure and ground state.", "In a wide-gap oxide of Ti, V, Nb, Ta, Mo or W, the gap in r²SCAN is typically 0 to 15% below the measured edge of absorption, by our tests."], "caution": "Some of these results are doubtful; see the notes after them.", "values": {"conductivity_W_per_m_K": null}, "structure": {"cell": {"a": 6.075, "c": 8.765}, "sites": [["Ba", "4d", 0, 0.5, 0.25], ["La", "2a", 0, 0, 0], ["Nb", "2b", 0, 0, 0.5], ["O", "4e", 0, 0, 0.271], ["O", "8h", 0.2201, 0.326, 0]], "relaxed_in": "r²SCAN", "starting_structure": "a guess, made by putting other elements into another crystal's structure, and relaxing or resizing it with learned potentials"}, "ground_state": {"method": "r²SCAN", "program": "our DFT code", "energy_above_hull_meV_per_atom": 0, "magnetic_order": "none"}, "notes_on_the_results": {"notes": ["No conductivity was calculated, since the Boltzmann equation needs every phonon to be real.", "There are imaginary modes at 1 of the 4 wavevectors that were calculated. The lowest calculated mode is 44i cm⁻¹ at Γ. It has 86% of its kinetic energy on O and 14% on Ba. O moves furthest. So the crystal would distort at 0 K, unless zero-point motion prevents it. Heat can make such a structure stable, which harmonic phonons can't show."]}, "run_times": {"this_property": ["Our DFT code, r²SCAN single point, 47 runs: from 10 s (10 atoms, 4×4×4 k-mesh) to 27 s (20 atoms, 32 k-points) on 4 vCPUs (AMD EPYC), summing to 16 min.", "Our DFT code, r²SCAN DFPT permittivity and Born charges with their ground state (10 atoms, 4×4×4 k-mesh, further k-points of its own for the field's response): 12 s on 16 vCPUs (AMD EPYC).", "phonopy, phonon spectrum and thermal properties from given force constants (10 atoms): 6 s on 4 vCPUs (AMD EPYC).", "phonopy, phonon density of states from given force constants (10 atoms): 3 s on 4 vCPUs (AMD EPYC).", "Together these used 69 vCPU-minutes."]}}